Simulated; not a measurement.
{"formula": "La3ScSb5", "space_group": "P6_3/mcm", "property": "plasma frequency and Fermi velocity", "method": {"name": "r²SCAN+rVV10", "program": "The DFT code and BoltzTraP2 26.3.1", "known_error": "In our tests on 28 metals, its plasma frequencies missed the measured ones by 13% in the median and were mostly too high, most of all in the magnets Fe and FeSn, at 1.7 and 2.6 times the measured."}, "notes": ["BoltzTraP2 interpolated the bands from 1575 irreducible k-points. The sums over the Fermi surface are at 300 K, without spin–orbit coupling. The plasma frequency is Drude's, unscreened. All electrons are taken to have one mean free path λ, which isn't calculated. Correlations that make electrons heavier are left out."], "structure": {"cell": {"a": 9.616, "c": 6.398}, "sites": [["La", "6g", 0.3818, 0, 0.25], ["Sc", "2b", 0, 0, 0], ["Sb", "4d", "1/3", "2/3", 0], ["Sb", "6g", 0.7432, 0, 0.25]], "relaxed_in": "r²SCAN+rVV10", "starting_structure": "a guess, made by putting other elements into another crystal's structure, and relaxing or resizing it with learned potentials"}, "values": {"plasma_frequency_eV": 3.64, "rms_fermi_velocity_1e5_m_per_s": 7.09, "resistivity_times_mean_free_path_1e-16_ohm_m2": 28.3, "lowest_plasma_frequency_eV": 2.29, "highest_plasma_frequency_eV": 5.41, "resistivity_times_mean_free_path_along_best_axis_1e-16_ohm_m2": 13.7, "resistivity_times_mean_free_path_along_worst_axis_1e-16_ohm_m2": 60.8}, "ground_state": {"method": "r²SCAN+rVV10", "program": "dft", "energy_above_hull_meV_per_atom": 0, "magnetic_order": "none"}, "notes_on_the_results": {"notes": ["The plasma frequency is 2.29 eV in the ab plane and 5.41 along c, with a root mean square of 3.64. On their own k-mesh, these sums have 0.29 states per eV and atom at the Fermi level.", "The resistivity times λ is 60.8 × 10⁻¹⁶ Ω m² in the ab plane and 13.7 along c, with a harmonic mean of 28.3."]}, "run_times": {"this_property": ["r²SCAN+rVV10 single point with band energies, 12 runs (18 atoms, 96 k-points): from 8 s (bands at 25 k-points) to 2.8 min (bands at 787 k-points) on 16 vCPUs, summing to 14 min.", "BoltzTraP2, band interpolation and Boltzmann transport, 6 runs (18 atoms, 6 bands): from 4 s (264 irreducible k-points) to 20 s (1,575 irreducible k-points) on 4 vCPUs (AMD EPYC), summing to 44 s.", "Together these used 3.7 vCPU-hours."]}}